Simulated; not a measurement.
{"series": "Thermal ALD from MoO2Br2 and NH3 and then H2", "what_changes": "the film or its face", "about": "These values are gathered from the members' own records, and the series may have further members that aren't given here. A pair of members is compared in the methods that have both. The methods disagree on it if two put it in opposite orders, each by more than any stated margin, and it's otherwise too close to tell if one is within that margin. Signs are counted likewise. A percentage is null where the mean size is within the margin. Agreement between methods doesn't show that they're right.", "quantities": [{"quantity": "the width of the film's window of self-limited growth up to 400 °C, in K (25 for each temperature in it)", "methods_and_checks": ["Our own mean-field simulations of thermal ALD on one face of the film, every 25 °C from 50 to 650 °C, with rate constants from plane-wave DFT: rev-vdW-DF2's structures and vibrations, and each functional's single points. Doses are 10 Pa of the precursor for 2 s and 100 Pa of each co-reactant for 10 s. optB88-vdW is close kin to rev-vdW-DF2, and RPBE has no dispersion, which can give a molecule a false barrier to landing. The model has only the film's own surface and buries free carbon only where a quantity says so, so it can miss the decomposition that ends a real window. It assumes that by-products never return, so that an uphill cycle can run, that a dose of Si or B limits itself, and that just one layer of a compound film can react in a cycle, and mixes freely. It also assumes that H and a co-reactant's own species don't crowd the precursor's, though in DFT's layers they do. Many windows rest on that, so a note gives rev-vdW-DF2's value with shared crowding where it differs. Each cycle has its own list of steps, whose choice can change a carbon-bearing precursor's growth hundreds of times, and decide whether there is any. A full layer can jam, since a step's products need their whole size in it, which can give a false lack of growth. Growth can be very sensitive to those sizes: making one residue 7% smaller cut one cycle's a hundredfold, and giving fragments that differ only in H their own sizes, in place of one, moved some onsets by over 200 K, in several functionals alike. Growth counts as the film's where it's near its composition, the precursor doesn't go on depositing with its residues, and no one foreign solid stays favoured, with over one atom a nm² of its foreign elements on the face, through all the doses (in unlimited growth, the precursor's) of the last cycle, or of most of the last ones where they swing. One usually is after some dose, so a real film may be impure. Growth doesn't count as self-limited where a longer dose of the precursor, or of a co-reactant with Al or Zn, was found to raise the deposit steeply, to several layers. All four functionals put every checked deposition from a halide, a carbonyl or RuO4 too far uphill, by about half of its enthalpy's mean size, so a lack of growth, or etching, may be false even where they agree. This model missed our pass mark against published processes (70% of each outcome right, and temperatures within 50 K, better than guessing their median and 75% in order). So did an earlier version, whose cases guided its changes. It ran at its own doses, on flat faces, and is fitted to no case, but wasn't built blind to any. Growth counted, self-limited or not, at any temperature that the paper tried, unless one foreign solid stayed favoured. The figures are rev-vdW-DF2's. Its new cases are too few for a pass. Of 6 processes that grew the metal, it grew it in 3, but all of those are just old cases with one more dose. In 6 that grew an oxide or a nitride, it grew no metal, but nothing else either. For 7 precursors, its temperatures of decomposition were a mean 219 K from the published ones (42% of the absolute temperature; +162 K with its sign), or 120 K (23%; +40 K) if their carbon can become graphite, against 85 K for guessing their median. Many of the published ones are only upper bounds, and one is disputed. On the old cases, which are no test of the changes, it grew the metal in 19 of the 24 that did (RPBE in 4, and rev-vdW-DF2 in 2 if every adsorbate crowds every other), and wrongly in 3 of the 11 that didn't. It was off by 78 K (16%; +58 K) in 18 lowest reported temperatures of growth, against 47 K for guessing, and by 267 K (50%; +255 K) in 8 of decomposition, or 126 K (24%; +37 K) with graphite, against 86 K. Temperatures outside 50 to 650 °C count as those ends, and without graphite 9 of the 15 precursors didn't decompose below 650 °C. Most of the processes that grew the metal burn the ligands of Ru, Rh or Ir, and none confirms the model's growth from a chloride, or of a silicide or an aluminide. The model also missed our pass mark on published processes for Co, Cu, Ni, Pt, W and four nitrides, with no silicide or aluminide among them. They were listed beforehand, but the model was then changed after runs on closely related cycles, and a few weren't calculated. In rev-vdW-DF2 it grew the metal in 13 of 15 that did (7 if every adsorbate crowds every other, and 4 in RPBE), though two of those were only a Cu precursor's own decomposition. The count stayed at 13 until more of nitrogen's steps were added, which made it 14, but that came after these results had been seen, so the gain is no test. It grew the metal in just 2 of 12 more that had been set aside as poorer tests. It grew a conducting nitride in 2 of 10 that did, and only from 450 °C. Of 28 that gave an oxide, another nitride or nothing, it wrongly grew the conductor in 11 (4 with that crowding), and nothing in 14. With O₂ or O₃ as the only co-reactant, all 12 processes of Co, Cu, Ni and W really gave oxides, but it gave the metal in 7. It was off by a mean 122 K (23% of the absolute temperature; +89 K with its sign) in 11 lowest reported temperatures of growth, most of all on the nitrides, against 79 K for guessing their median. In 11 temperatures of decomposition, many only bounds and none on Cu or Ni, it was off by 264 K (51%; +264 K), or 135 K (26%; +84 K) with graphite, against 66 K. Those figures count as 650 °C the 2 that didn't grow below that, and the 7 that didn't decompose (1 with graphite)."], "members": [{"member": "Mo(110)", "note": "Near or below the simulated amounts of O*, DFT's layers rebuild the face or react, so their saturation is unsure, and a real face may go on reacting.", "rev-vdW-DF2": 0.0, "r²SCAN+rVV10": 0.0, "optB88-vdW": 0.0, "RPBE": 0.0}, {"member": "β-Mo₂N(001)", "note": "On a nitride the model has only some of the states through which a real cycle may run, and the metal has to lose its halogens and organic ligands before it joins the film. That can decide the outcome, so a lack of growth may be false. In rev-vdW-DF2 a deposit of another composition grows at 325 to 625 °C, which doesn't count as the film. At 325 °C the solids gain 0.91 N for each Mo. MoO2Br or MoOBr2 leaves as fast as its vapour pressure in the model allows at 475 °C in rev-vdW-DF2; 375 and 500 to 575 °C in r²SCAN+rVV10; 500 to 525 °C in optB88-vdW. That rate is an upper bound, and the pressure can be several powers of ten off, so any etching, onset or end of growth there is unsure. At 275 to 300 °C in rev-vdW-DF2; 300 °C in optB88-vdW the cycles don't settle, but swing, and their mean is given. Such swings need the model's uniform layer, and may not be real. Near or below the simulated amounts of N*, DFT's layers rebuild the face or react, so their saturation is unsure, and a real face may go on reacting.", "rev-vdW-DF2": 0.0, "r²SCAN+rVV10": 25.0, "optB88-vdW": 0.0, "RPBE": 0.0}], "agreement": {"margin": 25.0, "all methods but RPBE": {"on_each_member's_sign": {"agree": 0, "disagree": 0, "too_close_to_tell": 2}, "on_each_pair's_order": {"agree": 0, "disagree": 0, "too_close_to_tell": 1}}, "all methods": {"on_each_member's_sign": {"agree": 0, "disagree": 0, "too_close_to_tell": 2}, "on_each_pair's_order": {"agree": 0, "disagree": 0, "too_close_to_tell": 1}}, "r²SCAN+rVV10 against rev-vdW-DF2": {"on_each_member's_sign": {"agree": 0, "disagree": 0, "too_close_to_tell": 2}, "on_each_pair's_order": {"agree": 0, "disagree": 0, "too_close_to_tell": 1}, "mean_difference": 12.5, "mean_absolute_difference_as_percent_of_the_mean_size": null, "mean_absolute_difference_in_changes_between_members_as_percent_of_their_mean_size": null}, "optB88-vdW against rev-vdW-DF2": {"on_each_member's_sign": {"agree": 0, "disagree": 0, "too_close_to_tell": 2}, "on_each_pair's_order": {"agree": 0, "disagree": 0, "too_close_to_tell": 1}, "mean_difference": 0.0, "mean_absolute_difference_as_percent_of_the_mean_size": null, "mean_absolute_difference_in_changes_between_members_as_percent_of_their_mean_size": null}, "RPBE against rev-vdW-DF2": {"on_each_member's_sign": {"agree": 0, "disagree": 0, "too_close_to_tell": 2}, "on_each_pair's_order": {"agree": 0, "disagree": 0, "too_close_to_tell": 1}, "mean_difference": 0.0, "mean_absolute_difference_as_percent_of_the_mean_size": null, "mean_absolute_difference_in_changes_between_members_as_percent_of_their_mean_size": null}}}]}